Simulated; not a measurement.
{"series": "Diffusion of H along grain boundaries of Au (fcc)", "what_changes": "the boundary", "about": "These values are gathered from the members' own records, and the series may have further members that aren't given here. A pair of members is compared in the methods that have both. The methods disagree on it if two put it in opposite orders, each by more than any stated margin, and it's otherwise too close to tell if one is within that margin. Signs are counted likewise. A percentage is null where the mean size is within the margin. Agreement between methods doesn't show that they're right.", "quantities": [{"quantity": "activation energy in the easiest direction, in eV", "methods_and_checks": ["r²SCAN forms and saddles in the DFT code, from a learned potential's search, with the other methods as single points on those structures, scaled to their own lattices. They're at 0 K, with one defect in a small periodic cell. Each activation energy counts from the lowest state in its own cell, so a boundary that binds the mover can have a higher one than the crystal and still carry more. H, B, C, N and O were made to travel only as interstitials. This sort missed its lab check, of activation energies in metals. Differences between guests in one metal were off by 0.41 eV, or 148% of their measured size. Differences between metals' self-diffusion were off by 0.50 eV, or 54% of their measured size. Most guests' measurements are of the triple product, which includes segregation, and were compared with the route's top over the guest in the perfect crystal. The median of three of our higher-energy boundaries stood for a polycrystal. Each was taken in its easiest direction, though a real polycrystal needs the harder ones too."], "members": [{"member": "Σ11 (113)[1-10] symmetric tilt boundary", "r²SCAN": 0.2, "PBEsol": 0.14, "RPBE": 0.19}, {"member": "Σ9 (114)[1-10] symmetric tilt boundary", "r²SCAN": 0.1, "PBEsol": 0.14, "RPBE": 0.08}, {"member": "Σ9 (221)[1-10] symmetric tilt boundary", "r²SCAN": 0.11, "PBEsol": 0.11, "RPBE": 0.1}, {"member": "Σ5 (001) twist boundary", "r²SCAN": 0.17, "PBEsol": 0.22, "RPBE": 0.14}, {"member": "Σ7 (321)[-111] symmetric tilt boundary", "r²SCAN": 0.24, "PBEsol": 0.22, "RPBE": 0.22}, {"member": "Σ5 (210)[001] symmetric tilt boundary", "r²SCAN": 0.2, "PBEsol": 0.15, "RPBE": 0.19}, {"member": "Σ5 (310)[001] symmetric tilt boundary", "r²SCAN": 0.13, "PBEsol": 0.11, "RPBE": 0.13}], "agreement": {"margin": 0.05, "all methods": {"on_each_member's_sign": {"agree": 7, "disagree": 0}, "on_each_pair's_order": {"agree": 4, "disagree": 0, "too_close_to_tell": 17}}, "PBEsol against r²SCAN": {"on_each_member's_sign": {"agree": 7, "disagree": 0}, "on_each_pair's_order": {"agree": 5, "disagree": 0, "too_close_to_tell": 16}, "mean_difference": -0.00857, "mean_absolute_difference_as_percent_of_the_mean_size": 20.9, "mean_absolute_difference_in_changes_between_members_as_percent_of_their_mean_size": 79.1}, "RPBE against r²SCAN": {"on_each_member's_sign": {"agree": 7, "disagree": 0}, "on_each_pair's_order": {"agree": 11, "disagree": 0, "too_close_to_tell": 10}, "mean_difference": -0.0143, "mean_absolute_difference_as_percent_of_the_mean_size": 8.7, "mean_absolute_difference_in_changes_between_members_as_percent_of_their_mean_size": 17.9}}}, {"quantity": "segregation energy of the lowest state, in eV (negative where it's bound)", "methods_and_checks": ["r²SCAN forms and saddles in the DFT code, from a learned potential's search, with the other methods as single points on those structures, scaled to their own lattices. They're at 0 K, with one defect in a small periodic cell. Each activation energy counts from the lowest state in its own cell, so a boundary that binds the mover can have a higher one than the crystal and still carry more. H, B, C, N and O were made to travel only as interstitials. This sort missed its lab check, of activation energies in metals. Differences between guests in one metal were off by 0.41 eV, or 148% of their measured size. Differences between metals' self-diffusion were off by 0.50 eV, or 54% of their measured size. Most guests' measurements are of the triple product, which includes segregation, and were compared with the route's top over the guest in the perfect crystal. The median of three of our higher-energy boundaries stood for a polycrystal. Each was taken in its easiest direction, though a real polycrystal needs the harder ones too."], "members": [{"member": "Σ11 (113)[1-10] symmetric tilt boundary", "r²SCAN": -0.24, "PBEsol": -0.23, "RPBE": -0.21}, {"member": "Σ9 (114)[1-10] symmetric tilt boundary", "r²SCAN": -0.22, "PBEsol": -0.25, "RPBE": -0.19}, {"member": "Σ9 (221)[1-10] symmetric tilt boundary", "r²SCAN": -0.3, "PBEsol": -0.35, "RPBE": -0.25}, {"member": "Σ5 (001) twist boundary", "r²SCAN": -0.36, "PBEsol": -0.43, "RPBE": -0.31}, {"member": "Σ7 (321)[-111] symmetric tilt boundary", "r²SCAN": -0.38, "PBEsol": -0.38, "RPBE": -0.35}, {"member": "Σ5 (210)[001] symmetric tilt boundary", "r²SCAN": -0.38, "PBEsol": -0.37, "RPBE": -0.35}, {"member": "Σ5 (310)[001] symmetric tilt boundary", "r²SCAN": -0.38, "PBEsol": -0.38, "RPBE": -0.34}], "agreement": {"margin": 0.05, "all methods": {"on_each_member's_sign": {"agree": 7, "disagree": 0}, "on_each_pair's_order": {"agree": 10, "disagree": 0, "too_close_to_tell": 11}}, "PBEsol against r²SCAN": {"on_each_member's_sign": {"agree": 7, "disagree": 0}, "on_each_pair's_order": {"agree": 11, "disagree": 0, "too_close_to_tell": 10}, "mean_difference": -0.0186, "mean_absolute_difference_as_percent_of_the_mean_size": 7.5, "mean_absolute_difference_in_changes_between_members_as_percent_of_their_mean_size": 46.4}, "RPBE against r²SCAN": {"on_each_member's_sign": {"agree": 7, "disagree": 0}, "on_each_pair's_order": {"agree": 13, "disagree": 0, "too_close_to_tell": 8}, "mean_difference": 0.0371, "mean_absolute_difference_as_percent_of_the_mean_size": 11.5, "mean_absolute_difference_in_changes_between_members_as_percent_of_their_mean_size": 13.1}}}, {"quantity": "activation energy in the easiest direction less the perfect crystal's, in eV", "methods_and_checks": ["r²SCAN forms and saddles in the DFT code, from a learned potential's search, with the other methods as single points on those structures, scaled to their own lattices. They're at 0 K, with one defect in a small periodic cell. Each activation energy counts from the lowest state in its own cell, so a boundary that binds the mover can have a higher one than the crystal and still carry more. H, B, C, N and O were made to travel only as interstitials. This sort missed its lab check, of activation energies in metals. Differences between guests in one metal were off by 0.41 eV, or 148% of their measured size. Differences between metals' self-diffusion were off by 0.50 eV, or 54% of their measured size. Most guests' measurements are of the triple product, which includes segregation, and were compared with the route's top over the guest in the perfect crystal. The median of three of our higher-energy boundaries stood for a polycrystal. Each was taken in its easiest direction, though a real polycrystal needs the harder ones too."], "members": [{"member": "Σ11 (113)[1-10] symmetric tilt boundary", "r²SCAN": 0.03, "PBEsol": 0.02, "RPBE": 0.04}, {"member": "Σ9 (114)[1-10] symmetric tilt boundary", "r²SCAN": -0.07, "PBEsol": 0.01, "RPBE": -0.06}, {"member": "Σ9 (221)[1-10] symmetric tilt boundary", "r²SCAN": -0.06, "PBEsol": -0.02, "RPBE": -0.04}, {"member": "Σ5 (001) twist boundary", "r²SCAN": 0.0, "PBEsol": 0.09, "RPBE": 0.0}, {"member": "Σ7 (321)[-111] symmetric tilt boundary", "r²SCAN": 0.06, "PBEsol": 0.09, "RPBE": 0.08}, {"member": "Σ5 (210)[001] symmetric tilt boundary", "r²SCAN": 0.03, "PBEsol": 0.03, "RPBE": 0.05}, {"member": "Σ5 (310)[001] symmetric tilt boundary", "r²SCAN": -0.04, "PBEsol": -0.01, "RPBE": -0.01}], "agreement": {"margin": 0.05, "all methods": {"on_each_member's_sign": {"agree": 1, "disagree": 0, "too_close_to_tell": 6}, "on_each_pair's_order": {"agree": 4, "disagree": 0, "too_close_to_tell": 17}}, "PBEsol against r²SCAN": {"on_each_member's_sign": {"agree": 1, "disagree": 0, "too_close_to_tell": 6}, "on_each_pair's_order": {"agree": 5, "disagree": 0, "too_close_to_tell": 16}, "mean_difference": 0.0371, "mean_absolute_difference_as_percent_of_the_mean_size": null, "mean_absolute_difference_in_changes_between_members_as_percent_of_their_mean_size": 73.4}, "RPBE against r²SCAN": {"on_each_member's_sign": {"agree": 2, "disagree": 0, "too_close_to_tell": 5}, "on_each_pair's_order": {"agree": 10, "disagree": 0, "too_close_to_tell": 11}, "mean_difference": 0.0157, "mean_absolute_difference_as_percent_of_the_mean_size": null, "mean_absolute_difference_in_changes_between_members_as_percent_of_their_mean_size": 18.8}}}, {"quantity": "activation energy of that mover's dilute flux in the easiest direction less the perfect crystal's, in eV (with the segregation energy counted)", "methods_and_checks": ["r²SCAN forms and saddles in the DFT code, from a learned potential's search, with the other methods as single points on those structures, scaled to their own lattices. They're at 0 K, with one defect in a small periodic cell. Each activation energy counts from the lowest state in its own cell, so a boundary that binds the mover can have a higher one than the crystal and still carry more. H, B, C, N and O were made to travel only as interstitials. This sort missed its lab check, of activation energies in metals. Differences between guests in one metal were off by 0.41 eV, or 148% of their measured size. Differences between metals' self-diffusion were off by 0.50 eV, or 54% of their measured size. Most guests' measurements are of the triple product, which includes segregation, and were compared with the route's top over the guest in the perfect crystal. The median of three of our higher-energy boundaries stood for a polycrystal. Each was taken in its easiest direction, though a real polycrystal needs the harder ones too."], "members": [{"member": "Σ11 (113)[1-10] symmetric tilt boundary", "r²SCAN": -0.21, "PBEsol": -0.21, "RPBE": -0.17}, {"member": "Σ9 (114)[1-10] symmetric tilt boundary", "r²SCAN": -0.29, "PBEsol": -0.24, "RPBE": -0.25}, {"member": "Σ9 (221)[1-10] symmetric tilt boundary", "r²SCAN": -0.36, "PBEsol": -0.36, "RPBE": -0.29}, {"member": "Σ5 (001) twist boundary", "r²SCAN": -0.36, "PBEsol": -0.33, "RPBE": -0.31}, {"member": "Σ7 (321)[-111] symmetric tilt boundary", "r²SCAN": -0.32, "PBEsol": -0.29, "RPBE": -0.27}, {"member": "Σ5 (210)[001] symmetric tilt boundary", "r²SCAN": -0.35, "PBEsol": -0.35, "RPBE": -0.29}, {"member": "Σ5 (310)[001] symmetric tilt boundary", "r²SCAN": -0.42, "PBEsol": -0.39, "RPBE": -0.35}], "agreement": {"margin": 0.05, "all methods": {"on_each_member's_sign": {"agree": 7, "disagree": 0}, "on_each_pair's_order": {"agree": 8, "disagree": 0, "too_close_to_tell": 13}}, "PBEsol against r²SCAN": {"on_each_member's_sign": {"agree": 7, "disagree": 0}, "on_each_pair's_order": {"agree": 11, "disagree": 0, "too_close_to_tell": 10}, "mean_difference": 0.02, "mean_absolute_difference_as_percent_of_the_mean_size": 6.1, "mean_absolute_difference_in_changes_between_members_as_percent_of_their_mean_size": 29.6}, "RPBE against r²SCAN": {"on_each_member's_sign": {"agree": 7, "disagree": 0}, "on_each_pair's_order": {"agree": 11, "disagree": 0, "too_close_to_tell": 10}, "mean_difference": 0.0543, "mean_absolute_difference_as_percent_of_the_mean_size": 16.5, "mean_absolute_difference_in_changes_between_members_as_percent_of_their_mean_size": 19.8}}}]}